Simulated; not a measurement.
{"series": "Cu clusters on bare MgO(100)", "what_changes": "the number of atoms", "about": "These values are gathered from the members' own records, and the series may have further members that aren't given here. A pair of members is compared in the methods that have both. The methods disagree on it if two put it in opposite orders, each by more than any stated margin, and it's otherwise too close to tell if one is within that margin. Signs are counted likewise. A percentage is null where the mean size is within the margin. Agreement between methods doesn't show that they're right.", "quantities": [{"quantity": "heaped less flat, for the whole cluster (positive if flat is lower), in eV", "methods_and_checks": ["Slab DFT in our DFT code, on the lowest flat and heaped clusters that a search with learned potentials and DFT found. Each semilocal method relaxed those, and any hybrid's or VASP's values are single points. A positive binding is a gain. One that breaks or much stretches a bond of the slab counts as reacted, and is used only where no other was found, or where most clusters react. A cluster is heaped if an atom sits on top of others, or stands over 1.2 Å above one and clearly further from the slab, so an upright one counts. Any other is called flat, and can be tilted, puckered or even three-dimensional. Either may be a saddle. This method missed our own marks against measurements. In r²SCAN+rVV10, dimers' binding on metals had a median error of 47% (0.09 eV; always guessing the measured median gives 34%), too strong in 6 of 14, with the right sign in 10 of 11 changes over 0.1 eV. Lone atoms' binding, nearly all on metals, had a median error of 26% (0.53 eV; always guessing the measured median gives 15%), too strong in 21 of 26, with the right sign in 48 of 62 changes over 0.1 eV. Whether the flat cluster of six is the lower gave the observed wetting in 50 of 59 pairs, and wrongly said 'wets' in 9 and 'does not wet' in 0, while guessing that metals alone are wetted gets 50. No nitride, silica or passivated face was among these. The search can miss a form's lowest cluster, and the slab, its mesh or a sheet's cell can be too small. A search of twice the effort from another seed, on 25 random pairs whose surface mostly stays intact, ended over 0.1 eV lower for 8 of 129 structures and as much higher for 1 (by at most 1.2 eV, or 11% of that one's binding against free atoms). It found 6 forms that the first hadn't, and missed 3. With a denser mesh (and a metal one layer thicker) or a wider sheet, the binding per atom of 12 clusters of four against free atoms moved by at most 0.09 eV (2%). Heaped less flat moved by at most 0.11 eV (10% of its mean size), but for one case whose new search missed the lowest heap, by 2.0 eV."], "members": [{"member": "2 atoms", "r²SCAN+rVV10": -0.16, "PBEsol": -0.2, "rev-vdW-DF2": -0.32, "HSE06+D3(BJ)": -0.22}, {"member": "3 atoms", "note": "Its flat form's atoms differ in height by 1.1 Å, so that form isn't a level layer.", "r²SCAN+rVV10": -0.25, "PBEsol": -0.26, "rev-vdW-DF2": -0.28}, {"member": "4 atoms", "note": "Its flat form's atoms differ in height by 0.9 Å, so that form isn't a level layer.", "r²SCAN+rVV10": -0.14, "PBEsol": -0.14, "rev-vdW-DF2": -0.16, "HSE06+D3(BJ)": -0.01}, {"member": "5 atoms", "note": "Its flat form's atoms differ in height by 1.1 Å, so that form isn't a level layer.", "r²SCAN+rVV10": -0.64, "PBEsol": -0.65, "rev-vdW-DF2": -0.44}, {"member": "6 atoms", "note": "Its flat form's atoms differ in height by 1.2 Å, so that form isn't a level layer.", "r²SCAN+rVV10": -0.64, "PBEsol": -0.66, "rev-vdW-DF2": -0.39, "HSE06+D3(BJ)": -0.43}], "agreement": {"margin": 0.05, "all methods": {"on_each_member's_sign": {"agree": 4, "disagree": 0, "too_close_to_tell": 1}, "on_each_pair's_order": {"agree": 7, "disagree": 0, "too_close_to_tell": 3}}, "PBEsol against r²SCAN+rVV10": {"on_each_member's_sign": {"agree": 5, "disagree": 0}, "on_each_pair's_order": {"agree": 8, "disagree": 0, "too_close_to_tell": 2}, "mean_difference": -0.016, "mean_absolute_difference_as_percent_of_the_mean_size": 4.4, "mean_absolute_difference_in_changes_between_members_as_percent_of_their_mean_size": 6.1}, "rev-vdW-DF2 against r²SCAN+rVV10": {"on_each_member's_sign": {"agree": 5, "disagree": 0}, "on_each_pair's_order": {"agree": 7, "disagree": 0, "too_close_to_tell": 3}, "mean_difference": 0.048, "mean_absolute_difference_as_percent_of_the_mean_size": 36.1, "mean_absolute_difference_in_changes_between_members_as_percent_of_their_mean_size": 70.9}, "HSE06+D3(BJ) against r²SCAN+rVV10": {"on_each_member's_sign": {"agree": 2, "disagree": 0, "too_close_to_tell": 1}, "on_each_pair's_order": {"agree": 2, "disagree": 0, "too_close_to_tell": 1}, "mean_difference": 0.0933, "mean_absolute_difference_as_percent_of_the_mean_size": 42.6, "mean_absolute_difference_in_changes_between_members_as_percent_of_their_mean_size": 54.0}}}, {"quantity": "binding of the last atom, against a lone adatom, in eV", "methods_and_checks": ["Slab DFT in our DFT code, on the lowest flat and heaped clusters that a search with learned potentials and DFT found. Each semilocal method relaxed those, and any hybrid's or VASP's values are single points. A positive binding is a gain. One that breaks or much stretches a bond of the slab counts as reacted, and is used only where no other was found, or where most clusters react. A cluster is heaped if an atom sits on top of others, or stands over 1.2 Å above one and clearly further from the slab, so an upright one counts. Any other is called flat, and can be tilted, puckered or even three-dimensional. Either may be a saddle. This method missed our own marks against measurements. In r²SCAN+rVV10, dimers' binding on metals had a median error of 47% (0.09 eV; always guessing the measured median gives 34%), too strong in 6 of 14, with the right sign in 10 of 11 changes over 0.1 eV. Lone atoms' binding, nearly all on metals, had a median error of 26% (0.53 eV; always guessing the measured median gives 15%), too strong in 21 of 26, with the right sign in 48 of 62 changes over 0.1 eV. Whether the flat cluster of six is the lower gave the observed wetting in 50 of 59 pairs, and wrongly said 'wets' in 9 and 'does not wet' in 0, while guessing that metals alone are wetted gets 50. No nitride, silica or passivated face was among these. The search can miss a form's lowest cluster, and the slab, its mesh or a sheet's cell can be too small. A search of twice the effort from another seed, on 25 random pairs whose surface mostly stays intact, ended over 0.1 eV lower for 8 of 129 structures and as much higher for 1 (by at most 1.2 eV, or 11% of that one's binding against free atoms). It found 6 forms that the first hadn't, and missed 3. With a denser mesh (and a metal one layer thicker) or a wider sheet, the binding per atom of 12 clusters of four against free atoms moved by at most 0.09 eV (2%). Heaped less flat moved by at most 0.11 eV (10% of its mean size), but for one case whose new search missed the lowest heap, by 2.0 eV."], "members": [{"member": "2 atoms", "r²SCAN+rVV10": 1.34, "PBEsol": 1.62, "rev-vdW-DF2": 1.6, "HSE06+D3(BJ)": 1.39}, {"member": "3 atoms", "note": "Its flat form's atoms differ in height by 1.1 Å, so that form isn't a level layer.", "r²SCAN+rVV10": 1.15, "PBEsol": 1.19, "rev-vdW-DF2": 0.91}, {"member": "4 atoms", "note": "Its flat form's atoms differ in height by 0.9 Å, so that form isn't a level layer.", "r²SCAN+rVV10": 1.63, "PBEsol": 1.84, "rev-vdW-DF2": 1.73}, {"member": "5 atoms", "note": "Its flat form's atoms differ in height by 1.1 Å, so that form isn't a level layer.", "r²SCAN+rVV10": 1.65, "PBEsol": 1.7, "rev-vdW-DF2": 1.37}, {"member": "6 atoms", "note": "Its flat form's atoms differ in height by 1.2 Å, so that form isn't a level layer.", "r²SCAN+rVV10": 2.1, "PBEsol": 2.26, "rev-vdW-DF2": 2.0}], "agreement": {"margin": 0.05, "all methods": {"on_each_member's_sign": {"agree": 5, "disagree": 0}, "on_each_pair's_order": {"agree": 8, "disagree": 1, "too_close_to_tell": 1}}, "PBEsol against r²SCAN+rVV10": {"on_each_member's_sign": {"agree": 5, "disagree": 0}, "on_each_pair's_order": {"agree": 9, "disagree": 0, "too_close_to_tell": 1}, "mean_difference": 0.148, "mean_absolute_difference_as_percent_of_the_mean_size": 9.4, "mean_absolute_difference_in_changes_between_members_as_percent_of_their_mean_size": 29.0}, "rev-vdW-DF2 against r²SCAN+rVV10": {"on_each_member's_sign": {"agree": 5, "disagree": 0}, "on_each_pair's_order": {"agree": 8, "disagree": 1, "too_close_to_tell": 1}, "mean_difference": -0.052, "mean_absolute_difference_as_percent_of_the_mean_size": 12.5, "mean_absolute_difference_in_changes_between_members_as_percent_of_their_mean_size": 64.3}}}, {"quantity": "energy per atom over the bulk metal, in eV", "methods_and_checks": ["Slab DFT in our DFT code, on the lowest flat and heaped clusters that a search with learned potentials and DFT found. Each semilocal method relaxed those, and any hybrid's or VASP's values are single points. A positive binding is a gain. One that breaks or much stretches a bond of the slab counts as reacted, and is used only where no other was found, or where most clusters react. A cluster is heaped if an atom sits on top of others, or stands over 1.2 Å above one and clearly further from the slab, so an upright one counts. Any other is called flat, and can be tilted, puckered or even three-dimensional. Either may be a saddle. This method missed our own marks against measurements. In r²SCAN+rVV10, dimers' binding on metals had a median error of 47% (0.09 eV; always guessing the measured median gives 34%), too strong in 6 of 14, with the right sign in 10 of 11 changes over 0.1 eV. Lone atoms' binding, nearly all on metals, had a median error of 26% (0.53 eV; always guessing the measured median gives 15%), too strong in 21 of 26, with the right sign in 48 of 62 changes over 0.1 eV. Whether the flat cluster of six is the lower gave the observed wetting in 50 of 59 pairs, and wrongly said 'wets' in 9 and 'does not wet' in 0, while guessing that metals alone are wetted gets 50. No nitride, silica or passivated face was among these. The search can miss a form's lowest cluster, and the slab, its mesh or a sheet's cell can be too small. A search of twice the effort from another seed, on 25 random pairs whose surface mostly stays intact, ended over 0.1 eV lower for 8 of 129 structures and as much higher for 1 (by at most 1.2 eV, or 11% of that one's binding against free atoms). It found 6 forms that the first hadn't, and missed 3. With a denser mesh (and a metal one layer thicker) or a wider sheet, the binding per atom of 12 clusters of four against free atoms moved by at most 0.09 eV (2%). Heaped less flat moved by at most 0.11 eV (10% of its mean size), but for one case whose new search missed the lowest heap, by 2.0 eV."], "members": [{"member": "2 atoms", "r²SCAN+rVV10": 2.1, "PBEsol": 2.04, "rev-vdW-DF2": 1.75}, {"member": "3 atoms", "note": "Its flat form's atoms differ in height by 1.1 Å, so that form isn't a level layer.", "r²SCAN+rVV10": 1.94, "PBEsol": 1.91, "rev-vdW-DF2": 1.72}, {"member": "4 atoms", "note": "Its flat form's atoms differ in height by 0.9 Å, so that form isn't a level layer.", "r²SCAN+rVV10": 1.74, "PBEsol": 1.69, "rev-vdW-DF2": 1.49}, {"member": "5 atoms", "note": "Its flat form's atoms differ in height by 1.1 Å, so that form isn't a level layer.", "r²SCAN+rVV10": 1.62, "PBEsol": 1.58, "rev-vdW-DF2": 1.43}, {"member": "6 atoms", "note": "Its flat form's atoms differ in height by 1.2 Å, so that form isn't a level layer.", "r²SCAN+rVV10": 1.46, "PBEsol": 1.41, "rev-vdW-DF2": 1.29}], "agreement": {"margin": 0.04, "all methods": {"on_each_member's_sign": {"agree": 5, "disagree": 0}, "on_each_pair's_order": {"agree": 9, "disagree": 0, "too_close_to_tell": 1}}, "PBEsol against r²SCAN+rVV10": {"on_each_member's_sign": {"agree": 5, "disagree": 0}, "on_each_pair's_order": {"agree": 10, "disagree": 0}, "mean_difference": -0.046, "mean_absolute_difference_as_percent_of_the_mean_size": 2.6, "mean_absolute_difference_in_changes_between_members_as_percent_of_their_mean_size": 4.4}, "rev-vdW-DF2 against r²SCAN+rVV10": {"on_each_member's_sign": {"agree": 5, "disagree": 0}, "on_each_pair's_order": {"agree": 9, "disagree": 0, "too_close_to_tell": 1}, "mean_difference": -0.236, "mean_absolute_difference_as_percent_of_the_mean_size": 13.3, "mean_absolute_difference_in_changes_between_members_as_percent_of_their_mean_size": 26.3}}}]}